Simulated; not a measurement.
{"subject": "Diffusion of Au's own atoms along the Σ9 (114)[1-10] symmetric tilt boundary of Au (fcc)", "series": ["Solutes and the host's own atoms diffusing along the Σ9 (114)[1-10] symmetric tilt boundary of Au (fcc), in which the moving element changes", "Diffusion of the host's own atoms along grain boundaries of Au (fcc), in which the boundary changes", "Diffusion of the host's own atoms along the Σ9 (114)[1-10] symmetric tilt boundary of metals, in which the host changes"], "method": "Plane-wave PAW r²SCAN, at a cutoff of 420 eV, with no spin–orbit coupling, zero-point energy, tunnelling or entropy. The periodic cell has 150 sites and one defect, 8.7 Å from its images. Its size is fixed, as are the atoms at its second boundary, 12.3 Å away. The perfect crystal's cell has 108 sites, and meshes that are about as dense. A learned potential proposed the defect's forms and the hops between them, some of several atoms at once, within about 4.5 Å of the boundary. An optimiser of ours then relaxed on r²SCAN's forces the forms that might be lowest, and the forms and saddles of the lowest routes, aiming at 0.03 eV/Å, on 3 k-points and with a Gaussian smearing of 0.25 eV. Those runs had no spin. Hops in which atoms pass from site to site in a ring round the cell were left out. Each relaxed hop was traced from end to end, in steps that move no atom by more than about 1 Å, so a short one may have no points but its ends and its top. No frequencies were calculated. Each energy is a single point on 23 k-points, with a search for lower electronic states, extrapolated from a smearing of 0.15 eV. There the program solves a few k-points and interpolates to the rest, and the search's trials take a coarser mesh. The other methods are such single points on r²SCAN's deciding structures, on 23 k-points, scaled to their own volume of Au: PBEsol (330 eV, lengths × 0.9893) and RPBE (330 eV, lengths × 1.0183). Lengths, charges and moments are r²SCAN's. A route is a chain of hops that carries the defect on without end, at least partly along the named direction, and its migration barrier is its highest point over that defect's lowest form. An activation energy adds the cost of forming that defect, with the host's atoms taken from or given to the perfect crystal.", "known_errors": "In random cases without a gap, a second search, twice as hard and on another potential, changed the easiest direction's value by 0.03 eV on average (2% of the mean value), and by over 0.1 eV in 4 of 32, and the other direction's by 0.02 eV on average (1% of the mean value), and by over 0.1 eV in 3 of 32. In tests, mostly of metals' grain boundaries, a new search in a cell of about twice the area changed the easiest direction's value by 0.15 eV on average (8% of the mean value), and by over 0.1 eV in 7 of 12, and the other direction's by 0.13 eV on average (6% of the mean value), and by over 0.1 eV in 3 of 11. One ordered boundary or interface at 0 K isn't a real one, which is more disordered and has many routes.", "lab_check": "This sort missed its lab check, of activation energies in metals. Differences between guests in one metal were off by 0.41 eV, or 148% of their measured size. Differences between metals' self-diffusion were off by 0.50 eV, or 54% of their measured size. Most guests' measurements are of the triple product, which includes segregation, and were compared with the route's top over the guest in the perfect crystal. The median of three of our higher-energy boundaries stood for a polycrystal. Each was taken in its easiest direction, though a real polycrystal needs the harder ones too.", "clean_boundary": {"method": "r²SCAN", "crystal": "fcc", "sigma": 9, "disorientation_deg": 38.94, "energy_J_m2": 0.273, "excess_volume_A": 0.15, "work_of_separation_J_m2": 1.76, "roomiest_hole_radius_A": 2.2, "roomiest_hole_radius_in_the_bulk_A": 2.06, "repeat_in_coincidence_cells": 1, "found_by": "A search of 22,311 trials on interatomic potentials, ranked by the learned PET-MAD, varied the grains' slide, the boundary's number of atoms and its repeat, at the crystal's composition. r²SCAN relaxed the lowest candidates, and this is the lowest of those that ended soundly, or the simplest that ties with it."}, "doubts": ["Some of these results are doubtful; see the notes after them."], "in_the_perfect_crystal": [{"defect": "the Au vacancy", "searched": {"PET-MAD": {"starts": 5, "forms": 1, "paths": 1}, "r²SCAN": {"forms": 1, "paths": 1}}, "forms": [{"form": "A", "emptiest_Au_site_before_it_was_emptied": {"neighbours_A": {"Au": [2.92, 2.92, 2.92, 2.92, 2.92, 2.92, 2.92, 2.92, 2.92, 2.92, 2.92, 2.92]}, "next_atom_beyond_those_A": 4.12, "Voronoi_volume_A3": 17.5}, "nearest_atom_to_that_site_now_A": 2.85, "over_the_lowest_form_eV": {"r²SCAN": 0.0}}], "formation_energy_eV": {"r²SCAN": 0.43, "PBEsol": 0.62, "RPBE": 0.3}, "main_hops": [{"hop": 1, "between_forms": ["A", "A"], "atoms_that_move_A": [["Au", 2.79]], "Au_at_the_top": {"neighbours_A": {"Au": [2.68, 2.68, 2.68, 2.68, 3.12, 3.12, 3.12, 3.13]}, "next_atom_beyond_those_A": 3.8, "Voronoi_volume_A3": 21.7, "Bader_charge_e": -0.0}, "top_over_its_two_ends_eV": {"r²SCAN": [0.51, 0.51]}, "top_over_the_lowest_form_eV": {"r²SCAN": 0.51}}], "lowest_route_in_any_direction": {"hops_in_a_repeat": 1, "repeat_A": 2.91, "highest_hop": 1, "migration_barrier_eV": {"r²SCAN": 0.51, "PBEsol": 0.67, "RPBE": 0.46}}}, {"defect": "the Au interstitial", "searched": {"PET-MAD": {"starts": 36, "forms": 2, "paths": 119}, "r²SCAN": {"forms": 1, "paths": 1, "further_tops_looked_at": 4}}, "forms": [{"form": "A", "Au_atom_farthest_off_a_site": {"neighbours_A": {"Au": [2.51, 2.61, 2.61, 2.61, 2.61, 2.82, 3.06, 3.08, 3.09, 3.1]}, "next_atom_beyond_those_A": 4.07, "Voronoi_volume_A3": 16.1, "from_the_nearest_Au_site_A": 1.3, "Bader_charge_e": -0.06}, "host_atoms_well_off_their_sites": 2, "over_the_lowest_form_eV": {"r²SCAN": 0.0}}], "formation_energy_eV": {"r²SCAN": 3.18, "PBEsol": 3.86, "RPBE": 2.76}, "main_hops": [{"hop": 1, "between_forms": ["A", "A"], "atoms_that_move_A": [["Au", 1.21], ["Au", 0.97], ["Au", 0.96]], "Au_at_the_top": {"neighbours_A": {"Au": [2.54, 2.56, 2.59, 2.6, 2.63, 2.67]}, "next_atom_beyond_those_A": 3.13, "Voronoi_volume_A3": 16.3, "Bader_charge_e": -0.05}, "top_over_its_two_ends_eV": {"r²SCAN": [0.01, 0.01]}, "top_over_the_lowest_form_eV": {"r²SCAN": 0.01}}], "lowest_route_in_any_direction": {"hops_in_a_repeat": 2, "repeat_A": 4.12, "highest_hop": 1, "migration_barrier_eV": {"r²SCAN": 0.01, "PBEsol": 0.03, "RPBE": 0.02}}}], "at_the_boundary": [{"defect": "the Au vacancy", "searched": {"PET-MAD": {"starts": 41, "forms": 10, "paths": 37}, "r²SCAN": {"forms": 10, "paths": 4, "further_tops_looked_at": 9}}, "forms": [{"form": "A", "emptiest_Au_site_before_it_was_emptied": {"height_A": 0.01, "neighbours_A": {"Au": [2.8, 2.8, 2.83, 2.83, 2.9, 2.9, 2.92, 2.92, 3.05, 3.05, 3.06, 3.06]}, "next_atom_beyond_those_A": 3.9, "Voronoi_volume_A3": 17.7}, "nearest_atom_to_that_site_now_A": 2.67, "over_the_lowest_form_eV": {"r²SCAN": 0.0}}, {"form": "B", "emptiest_Au_site_before_it_was_emptied": {"height_A": 3.72, "neighbours_A": {"Au": [2.82, 2.82, 2.87, 2.87, 2.89, 2.89, 2.91, 2.91, 2.92, 2.92, 3.03, 3.14]}, "next_atom_beyond_those_A": 3.94, "Voronoi_volume_A3": 17.4}, "nearest_atom_to_that_site_now_A": 2.72, "over_the_lowest_form_eV": {"r²SCAN": 0.0}}, {"form": "C", "emptiest_Au_site_before_it_was_emptied": {"height_A": 2.51, "neighbours_A": {"Au": [2.81, 2.83, 2.85, 2.89, 2.89, 2.9, 2.9, 2.9, 2.9, 2.92, 2.92]}, "next_atom_beyond_those_A": 3.96, "Voronoi_volume_A3": 17.7}, "nearest_atom_to_that_site_now_A": 2.64, "over_the_lowest_form_eV": {"r²SCAN": 0.02}}, {"form": "D", "emptiest_Au_site_before_it_was_emptied": {"height_A": 1.28, "neighbours_A": {"Au": [2.83, 2.83, 2.85, 2.87, 2.87, 2.92, 2.92, 2.98, 2.98, 3.05, 3.05, 3.13]}, "next_atom_beyond_those_A": 3.99, "Voronoi_volume_A3": 17.9}, "nearest_atom_to_that_site_now_A": 2.72, "over_the_lowest_form_eV": {"r²SCAN": 0.02}}, {"form": "E", "emptiest_Au_site_before_it_was_emptied": {"height_A": 4.88, "neighbours_A": {"Au": [2.79, 2.82, 2.82, 2.92, 2.92, 2.95, 2.95, 2.95, 2.95, 3.04, 3.05, 3.05]}, "next_atom_beyond_those_A": 3.99, "Voronoi_volume_A3": 17.8}, "nearest_atom_to_that_site_now_A": 2.66, "over_the_lowest_form_eV": {"r²SCAN": 0.04}}, {"form": "F", "emptiest_Au_site_before_it_was_emptied": {"height_A": 1.76, "neighbours_A": {"Au": [2.8, 2.8, 2.86, 2.86, 2.88, 2.88, 2.89, 2.89, 2.92, 2.92, 3.08, 3.13]}, "next_atom_beyond_those_A": 4.24, "Voronoi_volume_A3": 17.3}, "nearest_atom_to_that_site_now_A": 2.62, "over_the_lowest_form_eV": {"r²SCAN": 0.06}}, {"form": "G", "emptiest_Au_site_before_it_was_emptied": {"height_A": 2.28, "neighbours_A": {"Au": [2.92, 2.92, 2.98, 2.98, 3.01, 3.01, 3.05, 3.05, 3.06, 3.06, 3.06, 3.08, 3.14]}, "next_atom_beyond_those_A": 4.23, "Voronoi_volume_A3": 19.0}, "nearest_atom_to_that_site_now_A": 2.82, "over_the_lowest_form_eV": {"r²SCAN": 0.14}}], "formation_energy_eV": {"r²SCAN": 0.38, "PBEsol": 0.54, "RPBE": 0.26}, "main_hops": [{"hop": 1, "between_forms": ["C", "C"], "atoms_that_move_A": [["Au", 2.72]], "Au_at_the_top": {"height_A": 2.36, "neighbours_A": {"Au": [2.72, 2.74, 2.74, 2.79, 2.85, 2.94, 3.16, 3.17, 3.32, 3.35]}, "next_atom_beyond_those_A": 3.56, "Voronoi_volume_A3": 20.8, "Bader_charge_e": -0.0}, "top_over_its_two_ends_eV": {"r²SCAN": [0.17, 0.17]}, "top_over_the_lowest_form_eV": {"r²SCAN": 0.18}}, {"hop": 2, "between_forms": ["A", "G"], "atoms_that_move_A": [["Au", 2.99]], "Au_at_the_top": {"height_A": 1.01, "neighbours_A": {"Au": [2.7, 2.73, 2.73, 2.84, 2.85, 2.87, 3.08, 3.09, 3.38]}, "next_atom_beyond_those_A": 3.68, "Voronoi_volume_A3": 21.6, "Bader_charge_e": -0.0}, "top_over_its_two_ends_eV": {"r²SCAN": [0.28, 0.13]}, "top_over_the_lowest_form_eV": {"r²SCAN": 0.28}}, {"hop": 3, "between_forms": ["D", "A"], "atoms_that_move_A": [["Au", 3.02]], "Au_at_the_top": {"height_A": 0.74, "neighbours_A": {"Au": [2.68, 2.7, 2.73, 2.77, 2.8, 2.98, 2.99, 3.15]}, "next_atom_beyond_those_A": 3.41, "Voronoi_volume_A3": 20.9, "Bader_charge_e": -0.0}, "top_over_its_two_ends_eV": {"r²SCAN": [0.32, 0.34]}, "top_over_the_lowest_form_eV": {"r²SCAN": 0.34}}, {"hop": 4, "between_forms": ["D", "G"], "atoms_that_move_A": [["Au", 2.85]], "Au_at_the_top": {"height_A": 1.81, "neighbours_A": {"Au": [2.71, 2.76, 2.76, 2.83, 2.92, 2.95, 3.07, 3.12]}, "next_atom_beyond_those_A": 3.5, "Voronoi_volume_A3": 22.2, "Bader_charge_e": 0.0}, "top_over_its_two_ends_eV": {"r²SCAN": [0.32, 0.2]}, "top_over_the_lowest_form_eV": {"r²SCAN": 0.34}}], "lowest_route_along_[1-10]": {"hops_in_a_repeat": 1, "repeat_A": {"[1-10]": 2.92, "[22-1]": 0.0}, "highest_hop": 1, "migration_barrier_eV": {"r²SCAN": 0.18, "PBEsol": 0.24, "RPBE": 0.15}}, "lowest_route_along_[22-1]": {"hops_in_a_repeat": 6, "repeat_A": {"[1-10]": 8.75, "[22-1]": 12.37}, "highest_hop": 4, "migration_barrier_eV": {"r²SCAN": 0.34, "PBEsol": 0.51, "RPBE": 0.3}}}, {"defect": "the Au interstitial", "searched": {"PET-MAD": {"starts": 109, "forms": 11, "paths": 94}, "r²SCAN": {"forms": 5, "paths": 2, "further_tops_looked_at": 9}}, "forms": [{"form": "A", "Au_atom_farthest_off_a_site": {"height_A": 2.38, "neighbours_A": {"Au": [2.66, 2.66, 2.67, 2.72, 2.79, 2.84, 2.84]}, "next_atom_beyond_those_A": 3.64, "Voronoi_volume_A3": 19.0, "from_the_nearest_Au_site_A": 1.63, "Bader_charge_e": -0.01}, "host_atoms_well_off_their_sites": 6, "over_the_lowest_form_eV": {"r²SCAN": 0.0}}, {"form": "B", "Au_atom_farthest_off_a_site": {"height_A": 0.58, "neighbours_A": {"Au": [2.62, 2.68, 2.7, 2.76, 2.78, 2.84, 2.88, 2.92, 2.95, 3.06]}, "next_atom_beyond_those_A": 3.46, "Voronoi_volume_A3": 16.8, "from_the_nearest_Au_site_A": 1.39, "Bader_charge_e": -0.02}, "host_atoms_well_off_their_sites": 4, "over_the_lowest_form_eV": {"r²SCAN": 0.02}}, {"form": "C", "Au_atom_farthest_off_a_site": {"height_A": 2.58, "neighbours_A": {"Au": [2.68, 2.69, 2.7, 2.7, 2.85, 2.93, 2.95]}, "next_atom_beyond_those_A": 3.39, "Voronoi_volume_A3": 19.5, "from_the_nearest_Au_site_A": 1.52, "Bader_charge_e": -0.01}, "host_atoms_well_off_their_sites": 5, "over_the_lowest_form_eV": {"r²SCAN": 0.02}}, {"form": "D", "Au_atom_farthest_off_a_site": {"height_A": 0.62, "neighbours_A": {"Au": [2.61, 2.68, 2.69, 2.76, 2.79, 2.84, 2.87, 2.92, 2.96, 3.01]}, "next_atom_beyond_those_A": 3.44, "Voronoi_volume_A3": 16.7, "from_the_nearest_Au_site_A": 1.47, "Bader_charge_e": -0.02}, "host_atoms_well_off_their_sites": 4, "over_the_lowest_form_eV": {"r²SCAN": 0.02}}, {"form": "E", "Au_atom_farthest_off_a_site": {"height_A": 0.48, "neighbours_A": {"Au": [2.63, 2.67, 2.68, 2.69, 2.77, 2.87, 3.1, 3.1, 3.18]}, "next_atom_beyond_those_A": 3.48, "Voronoi_volume_A3": 18.5, "from_the_nearest_Au_site_A": 1.58, "Bader_charge_e": -0.03}, "host_atoms_well_off_their_sites": 7, "over_the_lowest_form_eV": {"r²SCAN": 0.19}}], "formation_energy_eV": {"r²SCAN": 1.15, "PBEsol": 1.49, "RPBE": 0.98}, "main_hops": [{"hop": 1, "between_forms": ["C", "B"], "atoms_that_move_A": [["Au", 1.23], ["Au", 1.09], ["Au", 0.85]], "Au_at_the_top": {"height_A": 2.69, "neighbours_A": {"Au": [2.65, 2.66, 2.71, 2.73, 2.78, 2.87, 3.09, 3.22, 3.31]}, "next_atom_beyond_those_A": 3.5, "Voronoi_volume_A3": 18.8, "Bader_charge_e": -0.02}, "top_over_its_two_ends_eV": {"r²SCAN": [0.02, 0.02]}, "top_over_the_lowest_form_eV": {"r²SCAN": 0.04}}, {"hop": 2, "between_forms": ["C", "B"], "atoms_that_move_A": [["Au", 1.89], ["Au", 1.57], ["Au", 1.3], ["Au", 1.27], ["Au", 1.23], ["Au", 1.03], ["Au", 1.02], ["Au", 0.94], ["Au", 0.9], ["Au", 0.85]], "Au_at_the_top": {"height_A": 0.77, "neighbours_A": {"Au": [2.63, 2.65, 2.68, 2.73, 2.76, 2.79, 2.89, 3.03, 3.12, 3.26]}, "next_atom_beyond_those_A": 3.58, "Voronoi_volume_A3": 17.2, "Bader_charge_e": -0.01}, "top_over_its_two_ends_eV": {"r²SCAN": [0.33, 0.33]}, "top_over_the_lowest_form_eV": {"r²SCAN": 0.35}}], "lowest_route_along_[1-10]": {"hops_in_a_repeat": 2, "repeat_A": {"[1-10]": 5.83, "[22-1]": 0.0}, "highest_hop": 1, "migration_barrier_eV": {"r²SCAN": 0.04, "PBEsol": 0.04, "RPBE": 0.04}}, "lowest_route_along_[22-1]": {"hops_in_a_repeat": 4, "repeat_A": {"[1-10]": 8.75, "[22-1]": 12.37}, "highest_hop": 2, "migration_barrier_eV": {"r²SCAN": 0.35, "PBEsol": 0.47, "RPBE": 0.32}}}], "result": {"in the perfect crystal": {"carried_in_r²SCAN_by": "the Au vacancy", "activation_energy_eV": {"r²SCAN": 0.94, "PBEsol": 1.29, "RPBE": 0.76}}, "along [1-10]": {"carried_in_r²SCAN_by": "the Au vacancy", "activation_energy_eV": {"r²SCAN": 0.57, "PBEsol": 0.78, "RPBE": 0.41}}, "along [22-1]": {"carried_in_r²SCAN_by": "the Au vacancy", "activation_energy_eV": {"r²SCAN": 0.73, "PBEsol": 1.05, "RPBE": 0.56}}, "easiest_direction_less_the_perfect_crystal_eV": {"r²SCAN": -0.37, "PBEsol": -0.5, "RPBE": -0.35}, "agreement": "The methods agree on the sign. In r²SCAN, PBEsol and RPBE the activation energy is lower along the boundary. They span 0.15 eV, or 30% of the largest.", "log10_rates": {"about": "The common logarithm of (kT/h) exp(−E/kT), per second, with that activation energy as E. The prefactor is assumed, and entropies and correlation are left out, so it may be off by a few powers of ten.", "at_100_C": {"easiest direction": {"r²SCAN": 5.2, "PBEsol": 2.4, "RPBE": 7.4, "spread": 5.0}, "perfect crystal": {"r²SCAN": 0.2, "PBEsol": -4.5, "RPBE": 2.6, "spread": 7.1}}, "at_400_C": {"easiest direction": {"r²SCAN": 8.9, "PBEsol": 7.3, "RPBE": 10.1, "spread": 2.8}, "perfect crystal": {"r²SCAN": 6.1, "PBEsol": 3.5, "RPBE": 7.5, "spread": 4.0}}}}, "structures": {"of": "the Au vacancy, at the boundary, relaxed in r²SCAN", "cell_A": [[8.7493, 0.0, 0.0], [0.0, 12.3734, 0.0], [0.0, 0.0, 24.6024]], "boundary_at_z_A": 12.3, "symbols": "Au Au Au Au Au Au Au Au Au Au Au Au Au Au Au Au Au Au Au Au Au Au Au Au Au Au Au Au Au Au Au Au Au Au Au Au Au Au Au Au Au Au Au Au Au Au Au Au Au Au Au Au Au Au Au Au Au Au Au Au Au Au Au Au Au Au Au Au Au Au Au Au Au Au Au Au Au Au Au Au Au Au Au Au Au Au Au Au Au Au Au Au Au Au Au Au Au Au Au Au Au Au Au Au Au Au Au Au Au Au Au Au Au Au Au Au Au Au Au Au Au Au Au Au Au Au Au Au Au Au Au Au Au Au Au Au Au Au Au Au Au Au Au Au Au Au Au Au Au", "lowest_form_A": [[2.19, 4.42, 0.0], [0.73, 6.77, 0.64], [0.73, 2.06, 1.28], [2.19, 9.0, 1.76], [0.73, 2.81, 22.84], [2.19, 8.25, 23.32], [2.19, 0.58, 23.96], [0.73, 10.61, 24.6], [5.1, 4.42, 0.0], [3.65, 6.77, 0.64], [3.65, 2.06, 1.28], [5.1, 9.0, 1.76], [3.65, 2.81, 22.84], [5.1, 8.25, 23.32], [5.1, 0.58, 23.96], [3.65, 10.61, 24.6], [8.02, 4.42, 0.0], [6.56, 6.77, 0.64], [6.56, 2.06, 1.28], [8.02, 9.0, 1.76], [6.56, 2.81, 22.84], [8.02, 8.25, 23.32], [8.02, 0.58, 23.96], [6.56, 10.61, 24.6], [2.17, 12.04, 2.29], [0.74, 4.64, 2.51], [0.74, 7.28, 3.51], [2.18, 2.46, 3.72], [0.71, 10.06, 4.02], [0.7, 0.34, 4.89], [2.19, 5.25, 4.95], [2.19, 7.96, 5.91], [0.71, 3.13, 6.16], [2.15, 10.67, 6.44], [2.15, 1.01, 7.37], [0.72, 5.92, 7.44], [0.71, 8.58, 8.31], [2.16, 3.8, 8.6], [0.68, 11.37, 8.84], [0.72, 1.62, 9.82], [2.16, 6.57, 10.02], [2.15, 9.66, 10.57], [0.71, 4.14, 11.05], [0.78, 11.95, 11.71], [0.7, 7.98, 12.28], [2.15, 5.64, 12.94], [2.19, 10.37, 13.59], [0.77, 3.35, 13.98], [0.79, 0.43, 14.5], [2.18, 7.78, 14.78], [2.17, 5.12, 15.76], [0.73, 9.96, 16.01], [2.19, 2.34, 16.27], [2.2, 12.07, 17.16], [0.72, 7.16, 17.21], [0.71, 4.46, 18.17], [2.18, 9.29, 18.43], [0.74, 1.74, 18.69], [0.73, 11.41, 19.66], [2.16, 6.52, 19.7], [2.18, 3.87, 20.58], [0.72, 8.63, 20.88], [2.19, 1.08, 21.09], [2.18, 10.82, 22.09], [0.7, 5.85, 22.3], [5.09, 12.03, 2.29], [3.66, 4.64, 2.51], [3.66, 7.28, 3.51], [5.1, 2.46, 3.72], [3.63, 10.06, 4.02], [3.62, 0.34, 4.89], [5.11, 5.24, 4.95], [5.1, 7.96, 5.9], [3.62, 3.13, 6.16], [5.07, 10.67, 6.43], [5.07, 1.01, 7.37], [3.64, 5.92, 7.43], [3.63, 8.58, 8.32], [5.06, 3.78, 8.59], [3.6, 11.37, 8.84], [3.55, 1.61, 9.84], [5.08, 6.59, 10.01], [5.07, 9.65, 10.57], [3.6, 4.14, 11.05], [3.59, 11.94, 11.72], [5.05, 1.86, 12.24], [3.61, 7.98, 12.27], [5.06, 5.64, 12.94], [5.1, 10.35, 13.56], [3.58, 3.35, 13.98], [3.7, 0.42, 14.52], [5.1, 7.78, 14.79], [5.09, 5.13, 15.77], [3.66, 9.95, 16.01], [5.1, 2.35, 16.28], [5.12, 12.07, 17.17], [3.63, 7.16, 17.21], [3.63, 4.46, 18.17], [5.1, 9.29, 18.43], [3.65, 1.74, 18.69], [3.65, 11.41, 19.66], [5.08, 6.52, 19.7], [5.1, 3.87, 20.58], [3.64, 8.63, 20.88], [5.11, 1.08, 21.09], [5.1, 10.82, 22.1], [3.62, 5.85, 22.31], [8.01, 12.03, 2.29], [6.57, 4.64, 2.51], [6.57, 7.27, 3.51], [8.01, 2.46, 3.73], [6.54, 10.05, 4.03], [6.54, 0.33, 4.87], [8.02, 5.24, 4.95], [8.02, 7.95, 5.9], [6.54, 3.12, 6.16], [7.99, 10.67, 6.43], [7.98, 1.0, 7.36], [6.55, 5.91, 7.44], [6.55, 8.59, 8.3], [8.0, 3.78, 8.58], [6.52, 11.36, 8.82], [6.52, 1.61, 9.79], [8.0, 6.58, 10.01], [7.98, 9.65, 10.57], [6.53, 4.2, 11.0], [6.55, 11.88, 11.68], [8.05, 1.84, 12.25], [6.53, 7.98, 12.28], [7.99, 5.64, 12.94], [8.03, 10.36, 13.55], [6.55, 3.39, 14.04], [6.62, 0.38, 14.57], [8.01, 7.78, 14.78], [8.01, 5.13, 15.77], [6.57, 9.97, 15.99], [8.03, 2.35, 16.28], [8.04, 12.07, 17.18], [6.55, 7.17, 17.21], [6.54, 4.46, 18.17], [8.02, 9.29, 18.43], [6.57, 1.74, 18.69], [6.56, 11.41, 19.66], [8.0, 6.52, 19.7], [8.01, 3.87, 20.58], [6.55, 8.64, 20.88], [8.02, 1.08, 21.09], [8.02, 10.82, 22.09], [6.53, 5.85, 22.31]], "top_of_the_easiest_route_A": [[2.19, 4.42, 0.0], [0.73, 6.77, 0.64], [0.73, 2.06, 1.28], [2.19, 9.0, 1.76], [0.73, 2.81, 22.84], [2.19, 8.25, 23.32], [2.19, 0.58, 23.96], [0.73, 10.61, 24.6], [5.1, 4.42, 0.0], [3.65, 6.77, 0.64], [3.65, 2.06, 1.28], [5.1, 9.0, 1.76], [3.65, 2.81, 22.84], [5.1, 8.25, 23.32], [5.1, 0.58, 23.96], [3.65, 10.61, 24.6], [8.02, 4.42, 0.0], [6.56, 6.77, 0.64], [6.56, 2.06, 1.28], [8.02, 9.0, 1.76], [6.56, 2.81, 22.84], [8.02, 8.25, 23.32], [8.02, 0.58, 23.96], [6.56, 10.61, 24.6], [2.17, 12.02, 2.28], [0.74, 4.64, 2.51], [0.74, 7.27, 3.51], [2.18, 2.46, 3.72], [0.7, 10.04, 4.03], [0.69, 0.32, 4.84], [2.2, 5.25, 4.95], [2.19, 7.95, 5.91], [0.71, 3.13, 6.13], [2.15, 10.66, 6.44], [2.16, 1.01, 7.27], [0.72, 5.91, 7.43], [0.71, 8.58, 8.3], [2.2, 3.75, 8.54], [0.67, 11.42, 8.81], [2.18, 6.49, 9.98], [2.16, 9.67, 10.53], [0.73, 4.01, 10.97], [0.68, 11.88, 11.66], [2.22, 1.68, 12.61], [0.71, 7.93, 12.19], [2.17, 5.59, 12.87], [2.19, 10.32, 13.5], [0.7, 3.43, 14.08], [0.72, 0.28, 14.67], [2.18, 7.76, 14.72], [2.18, 5.15, 15.78], [0.73, 9.93, 15.97], [2.19, 2.35, 16.3], [2.2, 12.05, 17.2], [0.72, 7.19, 17.18], [0.72, 4.47, 18.17], [2.18, 9.29, 18.43], [0.74, 1.75, 18.7], [0.73, 11.41, 19.67], [2.17, 6.52, 19.68], [2.18, 3.88, 20.58], [0.72, 8.63, 20.87], [2.19, 1.08, 21.1], [2.18, 10.82, 22.1], [0.7, 5.86, 22.3], [5.08, 12.02, 2.28], [3.66, 4.64, 2.51], [3.66, 7.27, 3.51], [5.1, 2.46, 3.72], [3.62, 10.04, 4.03], [3.63, 0.33, 4.85], [5.12, 5.26, 4.96], [5.1, 7.98, 5.9], [3.65, 3.13, 6.13], [5.05, 10.7, 6.44], [5.06, 1.04, 7.4], [3.66, 5.92, 7.44], [3.62, 8.61, 8.29], [5.06, 3.71, 8.57], [3.58, 11.5, 8.83], [1.73, 1.44, 9.94], [5.08, 6.55, 9.97], [5.05, 9.66, 10.52], [3.6, 3.97, 10.98], [3.65, 11.92, 11.59], [5.08, 1.86, 12.24], [3.61, 7.94, 12.19], [5.07, 5.6, 12.87], [5.08, 10.33, 13.51], [3.68, 3.44, 14.1], [3.7, 0.3, 14.66], [5.09, 7.77, 14.72], [5.12, 5.17, 15.78], [3.64, 9.94, 15.97], [5.12, 2.36, 16.32], [5.12, 12.05, 17.18], [3.64, 7.19, 17.18], [3.64, 4.47, 18.17], [5.1, 9.3, 18.43], [3.66, 1.75, 18.71], [3.65, 11.41, 19.67], [5.08, 6.52, 19.68], [5.1, 3.88, 20.59], [3.64, 8.63, 20.87], [5.1, 1.08, 21.1], [5.1, 10.82, 22.09], [3.61, 5.86, 22.3], [8.0, 12.02, 2.27], [6.57, 4.64, 2.51], [6.57, 7.28, 3.51], [8.01, 2.46, 3.72], [6.53, 10.04, 4.04], [6.54, 0.33, 4.86], [8.02, 5.26, 4.96], [8.02, 7.98, 5.9], [6.56, 3.12, 6.15], [7.98, 10.7, 6.43], [8.01, 1.04, 7.41], [6.56, 5.91, 7.44], [6.54, 8.58, 8.29], [8.04, 3.71, 8.57], [6.5, 11.38, 8.81], [6.52, 1.6, 9.79], [8.01, 6.53, 9.97], [7.98, 9.65, 10.53], [6.53, 4.16, 10.95], [6.54, 11.9, 11.67], [8.05, 1.86, 12.2], [6.53, 7.94, 12.2], [8.01, 5.61, 12.86], [8.01, 10.31, 13.51], [6.57, 3.4, 14.05], [6.59, 0.36, 14.57], [8.01, 7.76, 14.72], [8.01, 5.16, 15.78], [6.56, 9.94, 15.96], [8.02, 2.34, 16.3], [8.02, 12.05, 17.19], [6.56, 7.2, 17.19], [6.55, 4.47, 18.18], [8.02, 9.3, 18.43], [6.58, 1.75, 18.71], [6.56, 11.41, 19.66], [8.0, 6.53, 19.68], [8.01, 3.88, 20.59], [6.55, 8.63, 20.87], [8.02, 1.08, 21.1], [8.01, 10.82, 22.09], [6.53, 5.85, 22.31]]}, "notes_on_the_results": {"doubts": ["For the Au interstitial, at the boundary: its highest hop along [22-1] moves 10 atoms at once, by 12.0 Å in all, in a cell only 8.7 Å wide, so its barrier may depend on that width."]}, "run_times": ["search for forms and paths on the learned potential PET-MAD, 2 runs (149 to 151 atoms): 277 to 1,504 s each on 16 vCPUs (AMD EPYC, Intel Xeon).", "r²SCAN relaxations of forms, paths and saddles in the DFT code, 22 runs (149 to 151 atoms): 191 to 1,802 s each on 16 vCPUs (AMD EPYC, Intel Xeon).", "search for forms and paths on the learned potential PET-MAD, 14 runs (107 to 151 atoms): 2 to 1,087 s each on 8 vCPUs (AMD EPYC, Intel Xeon).", "r²SCAN single point, with a search for lower electronic states, in the DFT code, 11 runs (149 atoms): 709 to 2,719 s each on 16 vCPUs (AMD EPYC, Intel Xeon).", "PBEsol stresses of the perfect crystal, for its lattice, in the DFT code (1 atoms): 5 s on 16 vCPUs (AMD EPYC).", "PBEsol single point, with a search for lower electronic states, in the DFT code, 4 runs (149 atoms): 480 to 1,297 s each on 16 vCPUs (Intel Xeon).", "PBEsol single point, with a search for lower electronic states, in the DFT code, 6 runs (149 to 151 atoms): 21 to 22 s each on one H100.", "RPBE stresses of the perfect crystal, for its lattice, in the DFT code (1 atoms): 8 s on 16 vCPUs (AMD EPYC).", "RPBE single point, with a search for lower electronic states, in the DFT code, 2 runs (149 atoms): 364 to 397 s each on 16 vCPUs (AMD EPYC, Intel Xeon).", "RPBE single point, with a search for lower electronic states, in the DFT code, 8 runs (149 to 151 atoms): 18 to 23 s each on one H100.", "r²SCAN single point, with a search for lower electronic states, in the DFT code, 8 runs (150 to 151 atoms): 43 to 54 s each on one H100.", "r²SCAN relaxations of forms, paths and saddles in the DFT code, 5 runs (107 to 109 atoms): 253 to 1,328 s each on 8 vCPUs (AMD EPYC).", "r²SCAN single point, with a search for lower electronic states, in the DFT code, 5 runs (107 to 109 atoms): 30 to 39 s each on one H200.", "PBEsol single point, with a search for lower electronic states, in the DFT code, 5 runs (107 to 109 atoms): 17 to 22 s each on one H200.", "RPBE single point, with a search for lower electronic states, in the DFT code, 5 runs (107 to 109 atoms): 12 to 17 s each on one H200."]}